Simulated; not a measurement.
{"formula": "MgSb2S4", "space_group": "C2/m", "property": "Raman spectrum", "method": {"name": "harmonic modes at Γ, from force constants by displacements in r²SCAN+rVV10, and Born charges and Raman tensors by perturbation theory in r²SCAN, with Placzek's formula for a powder's areas at 532 nm and 300 K, off resonance", "program": "The DFT code, with our own scripts for the modes, their symmetries and their areas", "known_error": "In our tests on 40 insulators, half of 110 measured Raman lines were met within 1.4%, and nine in ten within 7%; the line of largest area was the one that is measured strongest in 8 of 10 crystals (whose spectra we took from memory), and no efficiency was set against a measured one."}, "notes": ["Strongest means of largest area. Widths aren't calculated, and a narrow line may stand taller.", "Only a few kinds of bond are examined in naming a mode's motion, so it may also stretch others.", "The values leave out spin–orbit coupling.", "The remaining notes are on the crystal's structure and ground state.", "The gap in r²SCAN+rVV10 is typically 20 to 30% too narrow, by our tests."], "caution": "Some of these results are doubtful; see the notes after them.", "structure": {"cell": {"a": 12.53, "b": 3.787, "c": 8.035, "beta": 108.56}, "sites": [["Mg", "2a", 0, 0, 0], ["Sb", "4i", 0.2471, 0, 0.7596], ["S", "4i", 0.1374, 0, 0.3163], ["S", "4i", 0.377, 0, 0.0636]], "relaxed_in": "r²SCAN+rVV10", "starting_structure": "a guess, made by putting other elements into another crystal's structure, and relaxing or resizing it with learned potentials"}, "values": {"lines_allowed_by_symmetry": 9, "strongest_line_cm-1": 58, "strongest_line_percent_of_area": 26, "strongest_line_efficiency_1e-9_per_cm_per_sr": 4500, "total_efficiency_1e-9_per_cm_per_sr": 17000, "lines": [{"frequency_cm-1": 58, "symmetry": "Bg", "area_percent_of_strongest": 100, "kinetic_energy_and_motion": "Sb 92%"}, {"frequency_cm-1": 74, "symmetry": "Ag", "area_percent_of_strongest": 44, "kinetic_energy_and_motion": "Sb 83%, S 17%"}, {"frequency_cm-1": 109, "symmetry": "Ag", "area_percent_of_strongest": 66, "kinetic_energy_and_motion": "Sb 80%, S 20%"}, {"frequency_cm-1": 189, "symmetry": "Ag", "area_percent_of_strongest": 23, "kinetic_energy_and_motion": "S 96%"}, {"frequency_cm-1": 199, "symmetry": "Bg", "area_percent_of_strongest": 36, "kinetic_energy_and_motion": "S 99%"}, {"frequency_cm-1": 224, "symmetry": "Bg", "area_percent_of_strongest": 12, "kinetic_energy_and_motion": "S 93%; stretches Sb–S"}, {"frequency_cm-1": 273, "symmetry": "Ag", "area_percent_of_strongest": 22, "kinetic_energy_and_motion": "S 100%"}, {"frequency_cm-1": 294, "symmetry": "Ag", "area_percent_of_strongest": 13, "kinetic_energy_and_motion": "S 81%, Sb 19%; stretches Sb–S"}, {"frequency_cm-1": 312, "symmetry": "Ag", "area_percent_of_strongest": 71, "kinetic_energy_and_motion": "S 86%; stretches Sb–S"}], "optical_modes_by_where_symmetry_allows_them": {"Raman": "6Ag + 3Bg", "infrared": "3Au + 6Bu"}, "mean_electronic_permittivity": 6.54}, "ground_state": {"method": "r²SCAN+rVV10", "program": "dft", "energy_above_hull_meV_per_atom": 9, "magnetic_order": "none"}, "notes_on_the_results": {"notes": ["The line at 312 cm⁻¹ is 71% as strong as the strongest, so the calculation's error could make them change places.", "In the vibration at 58 cm⁻¹, with the largest move of an atom taken as 0.1 Å, the first-order changes of length include −0.03 to +0.03 Å for Sb–S (2.47 to 2.57 Å long, and changing most at 2.57).", "For the three strongest lines, the sites with at least 15% of the kinetic energy are: Sb (92%) in the Bg line at 58 cm⁻¹; S2 (81%) in the Ag line at 312 cm⁻¹; Sb (80%) in the Ag line at 109 cm⁻¹. An element's sites are numbered in the structure's order.", "With a least direct gap of only 1.99 eV in r²SCAN+rVV10, the Raman strengths are rough, and in our test a gap of 1.2 eV gave ZnO the wrong strongest line. They grow fast as a gap narrows, so any error in the gap shows in them, and a laser of 2.33 eV that is near the real gap, or above it, gives other strengths, by resonance.", "A separate calculation of its harmonic spectrum, by frozen waves, found no imaginary mode at its own wavevectors."]}, "run_times": {"this_property": ["r²SCAN+rVV10 finite-difference Γ-point phonons with their ground state (7 atoms, 108 k-points): 32 s on 16 vCPUs (AMD EPYC).", "r²SCAN DFPT permittivity and Born charges with their ground state (7 atoms, 108 k-points, further k-points of its own for the field's response): 15 s on 16 vCPUs (AMD EPYC).", "r²SCAN DFPT Raman tensors and χ⁽²⁾ with their ground state (7 atoms, 108 k-points, 324-point k-mesh for the density and further k-points of its own for the field's response): 85 s on 16 vCPUs (AMD EPYC).", "Together these used 35 vCPU-minutes."]}}